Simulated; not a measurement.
{"material": "P-3m1 Ba₅Ta₄O₁₅(0001) on Fm-3m LaP(100)", "family": "junctions of semiconductors and insulators", "design": {"substrate": "LaP", "film": "Ba5Ta4O15", "fit": 1}, "method": "One abrupt interface between two stoichiometric slabs in vacuum, at 0 K, with the film strained to the substrate. Indices are on the axes of each space group's standard setting. Each crystal was relaxed beforehand in r²SCAN+rVV10 in VASP. The learned potential PET-MAD ranked its faces and endings, and with D3 chose the arrangement, and but for magnetic metals and some other magnets set the film's thinning and inner displacements and each slab's far face, which DFT holds as they are. r²SCAN+rVV10 in our DFT code (PAW, 480 eV, dipole correction) relaxed up to 6 Å on each side of the interface, and the same atoms of each slab alone, for up to three pairs of endings. The values are those of the pair with the highest work of separation less the cost of its two cuts, which is the potential's. Band edges are those of the unstrained bulk crystals in HSE06, plus any spin–orbit shift from r²SCAN in VASP, lined up by the atoms' potentials in each slab's middle, and followed to the interface along any field there.", "check_against_measurements": {"summary": "The valence offsets were compared with published measurements on 103 pairs, whatever face was measured, and the conduction offsets on 40, many of them derived from measured gaps. They were 0.91 and 0.93 eV off (root mean square). Half of the valence offsets were within 0.38 eV, but 19 missed by over 1 eV, and the worst by 3.9 eV. Sorted afterwards, those with a face that is said to be made neutral by a partly filled plane, or with a warning of a field, did no better than predicting no change, and those with a gap of over 6 eV were about 1.2 eV off. The work and the dipole are unchecked. About a fifth of the library was added after this comparison: most of its magnets, ordered alloys and semimetals, every crystal of over 24 atoms, and those with Pr, Nd or a noble gas.", "properties": {"valence offset": {"bar": "missed, with a mean error in a change of 0.92 eV, against a bar of 0.35 and 1.76 for predicting no change", "least_change_taken_as_resolved": "0.95 eV"}, "conduction offset": {"bar": "missed, with a mean error in a change of 0.70 eV, against a bar of 0.35 and 1.42 for predicting no change", "least_change_taken_as_resolved": "0.95 eV"}}}, "known_limit": "Our DFT code often warns that a k-mesh, which is shifted off Γ, lacks the crystal's symmetry. For 107 bulk crystals with that warning, the HSE06 gaps were within 0.1 eV of VASP's. Its effect on the slabs is untested.", "warnings": ["Nothing tests whether the two crystals would react, or whether this interface could be grown. Other faces, endings or oxygen contents can give very different values."], "caution": "Some of these results are doubtful; see the notes after them.", "substrate": {"formula": "LaP", "space_group": "Fm-3m", "lattice_lengths_A": [6.05, 6.05, 6.05], "face": "(100)", "cells_in_the_ending": 1, "outer_planes_before_relaxing": "LaP, LaP at 3.0 Å", "hse06_gap_eV": 0.07, "r2scan_rvv10_gap_without_spin_orbit_coupling_eV": 0.05, "spin_orbit_coupling_included": true, "bare_ionisation_energy_eV": 3.98, "bare_electron_affinity_eV": 3.91}, "film": {"formula": "Ba5Ta4O15", "space_group": "P-3m1", "lattice_lengths_A": [5.779, 5.779, 11.782], "face": "(0001)", "cells_in_the_ending": 1, "outer_planes_before_relaxing": "Ba, O₃ at 0.5 Å, Ta at 1.4 Å, BaO₃ at 2.8 Å", "note": "The lattice lengths are the unstrained crystal's, and the bare levels the strained film's.", "hse06_gap_eV": 4.35, "r2scan_rvv10_gap_without_spin_orbit_coupling_eV": 3.53, "spin_orbit_coupling_included": true, "bare_ionisation_energy_eV": 6.01, "bare_electron_affinity_eV": 1.66}, "fit": "3 cells of Ba₅Ta₄O₁₅(0001) on 5 of LaP(100), with [11-20] along [001], in 91.5 Å² and 224 atoms; the film is strained by +4.7% and +0.7% in the plane and −1.7% along its normal", "values": {"valence_offset_eV": -3.63, "conduction_offset_eV": 0.65, "work_of_separation_J_per_m2": 0.52, "shortest_distance_across_A": 2.76, "interface_dipole_eV": -1.6, "alignment": "straddling (type I), with the lower conduction edge in LaP and the higher valence edge in LaP"}, "standard_errors": {}, "definitions": {"valence_offset_eV": "The film's valence edge less the substrate's.", "conduction_offset_eV": "The film's conduction edge less the substrate's.", "work_of_separation_J_per_m2": "The energy to part the interface into two relaxed slabs, with the film still strained.", "shortest_distance_across_A": "The shortest distance between an atom of the substrate and one of the film.", "interface_dipole_eV": "How far joining raises the film's levels against the substrate's, from where a common vacuum level puts them."}, "search": ["the learned potential PET-MAD, with D3's dispersion, relaxed 32 placings, and has a work of separation of 0.59 J/m² for this one", "LaP ends, before relaxing and in one cell of its face, in LaP, LaP at 3.0 Å", "Ba₅Ta₄O₁₅ ends, before relaxing and in one cell of its face, in Ba, O₃ at 0.5 Å, Ta at 1.4 Å, BaO₃ at 2.8 Å"], "other_endings": [], "bonding": "shortest distance across 2.76 Å (O–La, the film's atom first); contacts within 1.17 times their covalent radii and 0.7 Å of both atoms' shortest: O–La 4.4 per nm² at 2.76–3.14 Å, Ba–P 4.4 per nm² at 3.16–3.50 Å, Ba–La 3.3 per nm² at 3.55–3.57 Å", "structure": {"cell_A": [[4.278, 4.278, 0.0], [-12.833, 8.556, 0.0], [0.0, 0.0, 60.48]], "symbols": "La P La P La P La P La P La P La P La P La P La P La P La P La P La P La P La P La P La P La P La P La P La P La P La P La P La P La P La P La P La P La P La P La P La P La P La P La P La P La P La P Ba O O O Ta Ba O O O Ta Ba O O O Ta O O O Ba Ta O O O Ba Ba O O O Ta Ba O O O Ta Ba O O O Ta O O O Ba Ta O O O Ba Ba O O O Ta Ba O O O Ta Ba O O O Ta O O O Ba Ta O O O Ba Ba O O O Ta Ba O O O Ta Ba O O O Ta O O O Ba Ta O O O Ba Ba O O O Ta Ba O O O Ta Ba O O O Ta O O O Ba Ta O O O Ba Ba O O O Ta Ba O O O Ta Ba O O O Ta O O O Ba Ta O O O Ba", "substrate_atoms": 80, "positions_from_the_learned_potential_A": [[-6.41, 10.71, 7.88], [-8.56, 8.56, 7.83], [-8.55, 8.56, 10.82], [-6.42, 10.7, 10.79], [-6.42, 10.69, 13.8], [-8.56, 8.56, 13.8], [-8.56, 8.56, 16.83], [-6.42, 10.69, 16.83], [-6.42, 10.69, 19.85], [-8.56, 8.56, 19.85], [-8.56, 8.56, 22.88], [-6.42, 10.69, 22.88], [-6.33, 10.77, 25.84], [-8.46, 8.63, 25.89], [-8.29, 8.75, 28.8], [-6.24, 10.91, 28.73], [-2.14, 6.43, 7.88], [-4.28, 4.29, 7.83], [-4.28, 4.29, 10.82], [-2.14, 6.42, 10.79], [-2.14, 6.42, 13.8], [-4.28, 4.28, 13.8], [-4.28, 4.28, 16.83], [-2.14, 6.42, 16.83], [-2.14, 6.42, 19.85], [-4.28, 4.28, 19.85], [-4.28, 4.28, 22.88], [-2.14, 6.42, 22.88], [-2.22, 6.39, 25.89], [-4.32, 4.19, 25.93], [-4.37, 3.96, 29.02], [-2.34, 6.29, 28.79], [-6.41, 6.43, 7.88], [-4.28, 8.56, 7.83], [-4.28, 8.56, 10.82], [-6.42, 6.42, 10.79], [-6.42, 6.42, 13.8], [-4.28, 8.56, 13.8], [-4.28, 8.56, 16.83], [-6.42, 6.42, 16.83], [-6.42, 6.42, 19.85], [-4.28, 8.56, 19.85], [-4.28, 8.56, 22.88], [-6.42, 6.42, 22.88], [-6.34, 6.43, 25.89], [-4.24, 8.62, 25.9], [-4.18, 8.76, 28.93], [-6.26, 6.51, 28.79], [2.14, 2.15, 7.88], [-0.0, 0.01, 7.83], [0.0, 0.01, 10.82], [2.13, 2.14, 10.79], [2.14, 2.14, 13.8], [0.0, 0.0, 13.8], [0.0, 0.0, 16.83], [2.14, 2.14, 16.83], [2.14, 2.14, 19.85], [0.0, 0.0, 19.85], [0.0, 0.0, 22.88], [2.14, 2.14, 22.88], [-10.67, 10.69, 25.9], [-8.55, 12.82, 25.89], [-12.81, 8.56, 28.95], [2.12, 2.16, 28.81], [-2.14, 2.15, 7.88], [-0.0, 4.29, 7.83], [0.0, 4.29, 10.82], [-2.14, 2.14, 10.79], [-2.14, 2.14, 13.8], [-0.0, 4.28, 13.8], [-0.0, 4.28, 16.83], [-2.14, 2.14, 16.83], [-2.14, 2.14, 19.85], [-0.0, 4.28, 19.85], [-0.0, 4.28, 22.88], [-2.14, 2.14, 22.88], [-2.22, 2.05, 25.83], [-0.1, 4.2, 25.85], [-0.25, 4.09, 28.7], [-2.31, 1.89, 28.72], [-0.78, 7.08, 52.65], [-2.97, 4.95, 52.39], [-5.93, 5.65, 52.43], [-3.7, 7.92, 52.42], [-7.5, 5.21, 51.59], [-4.2, 6.19, 50.46], [-2.08, 8.32, 50.11], [-3.6, 3.31, 50.15], [-1.33, 5.57, 50.15], [-0.9, 7.15, 49.1], [-7.55, 5.25, 47.9], [-2.56, 6.68, 47.9], [-4.7, 4.54, 47.9], [0.29, 5.96, 47.9], [-4.23, 6.2, 46.69], [-3.05, 5.02, 45.68], [-5.84, 5.75, 45.67], [-3.77, 7.8, 45.67], [-0.9, 7.15, 45.44], [-7.57, 5.26, 44.25], [-2.11, 8.39, 43.42], [-3.47, 3.38, 43.41], [-1.41, 5.42, 43.4], [-4.23, 6.2, 42.91], [-0.9, 7.16, 41.3], [-3.02, 4.96, 40.79], [-5.94, 5.68, 40.8], [-3.73, 7.93, 40.81], [-7.54, 5.24, 39.96], [-4.23, 6.21, 38.77], [-2.08, 8.32, 38.53], [-3.57, 3.33, 38.53], [-1.36, 5.55, 38.54], [-0.9, 7.15, 37.52], [-7.55, 5.25, 36.31], [-2.56, 6.68, 36.31], [-4.7, 4.54, 36.31], [0.29, 5.96, 36.31], [-4.22, 6.2, 35.16], [-3.04, 5.06, 34.06], [-5.82, 5.76, 34.11], [-3.8, 7.8, 34.03], [-0.86, 7.2, 33.78], [-7.57, 5.28, 32.66], [-6.31, 4.24, 31.8], [-3.41, 3.74, 31.58], [-1.11, 5.43, 31.83], [-4.39, 6.32, 31.66], [0.65, 1.38, 52.65], [2.73, 3.53, 52.39], [-0.22, 4.22, 52.43], [-2.27, 2.21, 52.42], [-1.8, 3.79, 51.59], [1.5, 4.76, 50.46], [-0.66, 2.62, 50.11], [-10.73, 10.44, 50.15], [-8.46, 12.7, 50.15], [0.53, 1.44, 49.1], [-1.85, 3.82, 47.9], [-1.14, 0.97, 47.9], [1.0, 3.11, 47.9], [-11.12, 8.81, 47.9], [1.47, 4.78, 46.69], [2.66, 3.6, 45.68], [-0.14, 4.32, 45.67], [-2.34, 2.1, 45.67], [0.53, 1.44, 45.44], [-1.87, 3.84, 44.25], [-0.68, 2.68, 43.42], [-10.59, 10.51, 43.41], [-8.54, 12.55, 43.4], [1.47, 4.77, 42.91], [0.53, 1.45, 41.3], [2.68, 3.54, 40.79], [-0.24, 4.26, 40.8], [-2.3, 2.23, 40.81], [-1.84, 3.81, 39.96], [1.47, 4.78, 38.77], [-0.66, 2.62, 38.53], [-10.7, 10.46, 38.53], [-8.49, 12.68, 38.54], [0.53, 1.44, 37.52], [-1.85, 3.82, 36.31], [-1.14, 0.97, 36.31], [1.0, 3.11, 36.31], [-11.12, 8.81, 36.31], [1.46, 4.78, 35.14], [2.7, 3.67, 34.08], [-0.12, 4.28, 34.11], [-2.45, 2.1, 34.03], [0.45, 1.45, 33.85], [-1.84, 3.94, 32.59], [-0.78, 2.65, 31.83], [-10.68, 10.48, 32.02], [-8.62, 12.42, 31.57], [1.57, 4.83, 31.68], [-6.48, 8.5, 52.65], [-8.68, 6.38, 52.39], [-7.35, 11.35, 52.43], [-9.4, 9.34, 52.42], [-8.93, 10.92, 51.59], [-9.9, 7.62, 50.46], [-7.79, 9.75, 50.11], [-5.03, 9.01, 50.15], [-7.04, 7.0, 50.15], [-6.6, 8.57, 49.1], [-8.98, 10.95, 47.9], [-8.27, 8.1, 47.9], [-6.13, 10.24, 47.9], [-5.42, 7.39, 47.9], [-9.94, 7.63, 46.69], [-8.75, 6.45, 45.68], [-7.27, 11.45, 45.67], [-9.47, 9.23, 45.67], [-6.6, 8.57, 45.44], [-9.0, 10.97, 44.25], [-7.81, 9.81, 43.42], [-4.89, 9.09, 43.41], [-7.11, 6.85, 43.4], [-9.94, 7.62, 42.91], [-6.6, 8.58, 41.3], [-8.72, 6.39, 40.79], [-7.37, 11.39, 40.8], [-9.43, 9.36, 40.81], [-8.97, 10.94, 39.96], [-9.93, 7.63, 38.77], [-7.79, 9.75, 38.53], [-4.99, 9.03, 38.53], [-7.06, 6.98, 38.54], [-6.6, 8.57, 37.52], [-8.98, 10.95, 36.31], [-8.27, 8.1, 36.31], [-6.13, 10.24, 36.31], [-5.42, 7.39, 36.31], [-9.93, 7.63, 35.16], [-8.82, 6.4, 34.09], [-7.25, 11.45, 34.01], [-9.45, 9.21, 34.12], [-6.62, 8.6, 33.82], [-9.03, 10.91, 32.63], [-8.03, 9.65, 31.73], [-4.77, 9.09, 31.61], [-7.18, 6.92, 31.95], [-10.04, 7.62, 31.71]], "relaxed_positions_A": [[-6.41, 10.71, 7.88], [-8.56, 8.56, 7.83], [-8.55, 8.56, 10.82], [-6.42, 10.7, 10.79], [-6.42, 10.69, 13.8], [-8.56, 8.56, 13.8], [-8.56, 8.56, 16.83], [-6.42, 10.69, 16.83], [-6.42, 10.69, 19.85], [-8.56, 8.56, 19.85], [-8.56, 8.56, 22.88], [-6.42, 10.69, 22.88], [-6.35, 10.77, 25.87], [-8.47, 8.63, 25.93], [-8.3, 8.77, 28.85], [-6.24, 10.91, 28.8], [-2.14, 6.43, 7.88], [-4.28, 4.29, 7.83], [-4.28, 4.29, 10.82], [-2.14, 6.42, 10.79], [-2.14, 6.42, 13.8], [-4.28, 4.28, 13.8], [-4.28, 4.28, 16.83], [-2.14, 6.42, 16.83], [-2.14, 6.42, 19.85], [-4.28, 4.28, 19.85], [-4.28, 4.28, 22.88], [-2.14, 6.42, 22.88], [-2.21, 6.38, 25.91], [-4.32, 4.2, 25.93], [-4.38, 4.02, 28.99], [-2.34, 6.3, 28.86], [-6.41, 6.43, 7.88], [-4.28, 8.56, 7.83], [-4.28, 8.56, 10.82], [-6.42, 6.42, 10.79], [-6.42, 6.42, 13.8], [-4.28, 8.56, 13.8], [-4.28, 8.56, 16.83], [-6.42, 6.42, 16.83], [-6.42, 6.42, 19.85], [-4.28, 8.56, 19.85], [-4.28, 8.56, 22.88], [-6.42, 6.42, 22.88], [-6.36, 6.43, 25.91], [-4.25, 8.61, 25.92], [-4.19, 8.72, 28.92], [-6.28, 6.5, 28.87], [2.14, 2.15, 7.88], [-0.0, 0.01, 7.83], [0.0, 0.01, 10.82], [2.13, 2.14, 10.79], [2.14, 2.14, 13.8], [0.0, 0.0, 13.8], [0.0, 0.0, 16.83], [2.14, 2.14, 16.83], [2.14, 2.14, 19.85], [0.0, 0.0, 19.85], [0.0, 0.0, 22.88], [2.14, 2.14, 22.88], [-10.68, 10.7, 25.91], [-8.54, 12.84, 25.91], [-12.81, 8.58, 28.97], [2.13, 2.19, 28.89], [-2.14, 2.15, 7.88], [-0.0, 4.29, 7.83], [0.0, 4.29, 10.82], [-2.14, 2.14, 10.79], [-2.14, 2.14, 13.8], [0.0, 4.28, 13.8], [0.0, 4.28, 16.83], [-2.14, 2.14, 16.83], [-2.14, 2.14, 19.85], [0.0, 4.28, 19.85], [0.0, 4.28, 22.88], [-2.14, 2.14, 22.88], [-2.21, 2.07, 25.86], [-0.08, 4.21, 25.9], [-0.24, 4.1, 28.78], [-2.31, 1.92, 28.79], [-0.76, 7.08, 52.77], [-2.96, 4.95, 52.5], [-5.91, 5.65, 52.54], [-3.68, 7.91, 52.54], [-7.49, 5.21, 51.71], [-4.18, 6.19, 50.57], [-2.07, 8.32, 50.22], [-3.59, 3.3, 50.27], [-1.32, 5.57, 50.27], [-0.88, 7.14, 49.21], [-7.54, 5.25, 48.01], [-2.55, 6.67, 48.01], [-4.68, 4.54, 48.02], [0.3, 5.96, 48.01], [-4.21, 6.2, 46.81], [-3.03, 5.02, 45.8], [-5.82, 5.74, 45.79], [-3.75, 7.8, 45.79], [-0.88, 7.14, 45.55], [-7.55, 5.26, 44.36], [-2.09, 8.38, 43.53], [-3.45, 3.38, 43.53], [-1.39, 5.42, 43.52], [-4.22, 6.19, 43.02], [-0.88, 7.15, 41.42], [-3.0, 4.96, 40.91], [-5.92, 5.68, 40.91], [-3.71, 7.93, 40.92], [-7.52, 5.23, 40.08], [-4.21, 6.2, 38.89], [-2.07, 8.32, 38.65], [-3.55, 3.32, 38.65], [-1.34, 5.55, 38.66], [-0.88, 7.14, 37.63], [-7.54, 5.25, 36.43], [-2.55, 6.67, 36.43], [-4.68, 4.54, 36.43], [0.3, 5.96, 36.43], [-4.21, 6.2, 35.24], [-3.01, 5.06, 34.19], [-5.8, 5.76, 34.22], [-3.78, 7.81, 34.17], [-0.85, 7.2, 33.85], [-7.58, 5.27, 32.77], [-6.32, 4.22, 31.92], [-3.4, 3.75, 31.73], [-1.08, 5.42, 31.93], [-4.4, 6.31, 31.7], [0.67, 1.37, 52.77], [2.75, 3.52, 52.5], [-0.2, 4.22, 52.54], [-2.25, 2.21, 52.54], [-1.78, 3.78, 51.71], [1.52, 4.76, 50.57], [-0.64, 2.62, 50.22], [-10.72, 10.43, 50.27], [-8.45, 12.7, 50.27], [0.55, 1.44, 49.21], [-1.83, 3.82, 48.01], [-1.12, 0.97, 48.01], [1.02, 3.11, 48.02], [-11.1, 8.81, 48.01], [1.49, 4.77, 46.81], [2.68, 3.59, 45.8], [-0.12, 4.32, 45.79], [-2.33, 2.1, 45.79], [0.54, 1.44, 45.55], [-1.85, 3.83, 44.36], [-0.67, 2.68, 43.53], [-10.58, 10.51, 43.53], [-8.52, 12.55, 43.52], [1.49, 4.77, 43.02], [0.55, 1.45, 41.42], [2.7, 3.53, 40.91], [-0.22, 4.25, 40.91], [-2.29, 2.22, 40.92], [-1.82, 3.81, 40.08], [1.49, 4.78, 38.89], [-0.64, 2.61, 38.65], [-10.68, 10.45, 38.65], [-8.47, 12.68, 38.66], [0.55, 1.44, 37.63], [-1.83, 3.82, 36.43], [-1.12, 0.97, 36.43], [1.02, 3.11, 36.43], [-11.1, 8.81, 36.43], [1.47, 4.77, 35.23], [2.72, 3.65, 34.21], [-0.11, 4.28, 34.23], [-2.43, 2.09, 34.16], [0.47, 1.45, 33.93], [-1.83, 3.94, 32.71], [-0.78, 2.63, 31.95], [-10.67, 10.51, 32.11], [-8.6, 12.44, 31.7], [1.59, 4.87, 31.72], [-6.46, 8.5, 52.77], [-8.66, 6.37, 52.5], [-7.33, 11.35, 52.54], [-9.38, 9.34, 52.54], [-8.91, 10.91, 51.71], [-9.89, 7.61, 50.57], [-7.77, 9.75, 50.22], [-5.01, 9.01, 50.27], [-7.02, 6.99, 50.27], [-6.58, 8.57, 49.21], [-8.96, 10.95, 48.01], [-8.25, 8.1, 48.01], [-6.11, 10.24, 48.02], [-5.4, 7.38, 48.01], [-9.92, 7.62, 46.81], [-8.73, 6.45, 45.8], [-7.25, 11.45, 45.79], [-9.46, 9.23, 45.79], [-6.59, 8.57, 45.55], [-8.98, 10.96, 44.36], [-7.8, 9.81, 43.53], [-4.87, 9.08, 43.53], [-7.09, 6.84, 43.52], [-9.92, 7.62, 43.02], [-6.58, 8.58, 41.42], [-8.71, 6.39, 40.91], [-7.35, 11.38, 40.91], [-9.42, 9.35, 40.92], [-8.95, 10.94, 40.08], [-9.92, 7.63, 38.89], [-7.77, 9.74, 38.65], [-4.97, 9.03, 38.65], [-7.04, 6.97, 38.66], [-6.58, 8.57, 37.63], [-8.96, 10.95, 36.43], [-8.25, 8.1, 36.43], [-6.11, 10.24, 36.43], [-5.4, 7.38, 36.43], [-9.92, 7.63, 35.25], [-8.79, 6.4, 34.23], [-7.23, 11.46, 34.13], [-9.45, 9.21, 34.24], [-6.62, 8.6, 33.9], [-9.02, 10.93, 32.74], [-8.01, 9.66, 31.85], [-4.8, 9.08, 31.76], [-7.19, 6.9, 32.06], [-10.03, 7.61, 31.76]], "largest_force_eV_per_A": 0.044}, "notes_on_the_results": {"warnings": ["r²SCAN all but closes LaP's gap, so its edges are less sure."]}, "run_times": ["structure search with the learned potential PET-MAD and D3 (224 atoms): 773 s on 16 vCPUs (AMD EPYC).", "r²SCAN+rVV10 potentials and edges of a bulk crystal in our DFT code, 2 runs (2 to 24 atoms): 5 to 6 s each on 16 vCPUs (AMD EPYC).", "HSE06 band edges of a bulk crystal in our DFT code (2 atoms): 6 s on 16 vCPUs (AMD EPYC).", "HSE06 band edges of a bulk crystal in our DFT code (24 atoms): 8 s on 60 vCPUs (AMD EPYC).", "r²SCAN+rVV10 relaxation of a slab in our DFT code, 3 runs (80 to 224 atoms): 73 to 2,365 s each on 16 vCPUs (AMD EPYC, Intel Xeon).", "r²SCAN+rVV10 single point of a slab in our DFT code, 3 runs (80 to 224 atoms): 29 to 544 s each on 16 vCPUs (AMD EPYC, Intel Xeon)."]}